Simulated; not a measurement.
{"series": "Selective deposition: HfCl₄ [hafnium tetrachloride] on a layer of imidazole on each surface", "what_changes": "the surface", "about": "These values are gathered from the members' own records, and the series may have further members that aren't given here. A pair of members is compared in the methods that have both. The methods disagree on it if two put it in opposite orders, each by more than any stated margin, and it's otherwise too close to tell if one is within that margin. Signs are counted likewise. A percentage is null where the mean size is within the margin. Agreement between methods doesn't show that they're right.", "quantities": [{"quantity": "the whole precursor's adsorption energy on the full layer, in eV", "methods_and_checks": ["Plane-wave PAW DFT on slabs in the DFT code. Learned potentials proposed the structures, r²SCAN+rVV10 converged them, and any other method is a single point on those. Energies have no zero-point terms. Each member has the fastest of its searched reactions, by transition-state theory at 250 °C and 10 Pa, so the sort can change along the series. A product can fall back until its by-product leaves, or until a further step uses it up, which is assumed to take a second. An H atom that splits off an arriving molecule on a metal is assumed not to return. The layer is one packing in a small periodic cell, on an ideal slab, and a missing molecule repeats in every cell. A real layer has a range of gaps, and boundaries and dirt, and can spread aside to make room. A co-reactant can also change it, as by hydrolysing a silane's remaining ligands. So these numbers don't say whether a real film grows. No barrier in a layer has been checked against a measurement. Forty cases on layers were searched again, from another seed and with twice the effort. In r²SCAN+rVV10, 76 bound states moved by 0.06 eV on average (5% of the binding), and three were lower by 0.2 to 0.9 eV. 126 reactions' tops moved by 0.15 eV (13% of their mean distance from the gas's level): 12 were lower by 0.2 to 1.3 eV, and 14 higher by 0.2 to 1.0. So the fastest rate at 250 °C moved over a hundredfold on 17 of 75 faces. Both searches share their potentials and their rules for sites, and can miss the same path. These are calculated steps on ideal slabs, and no forecast of whether or where a film grows, even where the methods agree. A rule that we built on such steps called 22 of 50 published cases of selective deposition rightly (44%), where always saying “no selectivity” gets 25."], "members": [{"member": "amorphous HfO₂ with 6.7 OH per nm²", "r²SCAN+rVV10": -2.13, "rev-vdW-DF2": -1.91, "optB88-vdW": -2.21, "HSE06-D3(BJ)": -2.38, "ωB97M-V": -2.32}, {"member": "bare Cu(111)", "r²SCAN+rVV10": -0.46, "rev-vdW-DF2": -0.4, "optB88-vdW": -0.57}, {"member": "bare Ru(0001)", "r²SCAN+rVV10": -1.62, "rev-vdW-DF2": -1.41, "optB88-vdW": -1.62}, {"member": "bare W(110)", "r²SCAN+rVV10": -1.15, "rev-vdW-DF2": -0.91, "optB88-vdW": -1.13}], "agreement": {"margin": 0.1, "all methods": {"on_each_member's_sign": {"agree": 4, "disagree": 0}, "on_each_pair's_order": {"agree": 6, "disagree": 0}}, "rev-vdW-DF2 against r²SCAN+rVV10": {"on_each_member's_sign": {"agree": 4, "disagree": 0}, "on_each_pair's_order": {"agree": 6, "disagree": 0}, "mean_difference": 0.182, "mean_absolute_difference_as_percent_of_the_mean_size": 13.6, "mean_absolute_difference_in_changes_between_members_as_percent_of_their_mean_size": 10.0}, "optB88-vdW against r²SCAN+rVV10": {"on_each_member's_sign": {"agree": 4, "disagree": 0}, "on_each_pair's_order": {"agree": 6, "disagree": 0}, "mean_difference": -0.0425, "mean_absolute_difference_as_percent_of_the_mean_size": 3.9, "mean_absolute_difference_in_changes_between_members_as_percent_of_their_mean_size": 8.6}}}, {"quantity": "the energy of the fastest reaction's top on the full layer, from the reactants, in eV", "methods_and_checks": ["Plane-wave PAW DFT on slabs in the DFT code. Learned potentials proposed the structures, r²SCAN+rVV10 converged them, and any other method is a single point on those. Energies have no zero-point terms. Each member has the fastest of its searched reactions, by transition-state theory at 250 °C and 10 Pa, so the sort can change along the series. A product can fall back until its by-product leaves, or until a further step uses it up, which is assumed to take a second. An H atom that splits off an arriving molecule on a metal is assumed not to return. The layer is one packing in a small periodic cell, on an ideal slab, and a missing molecule repeats in every cell. A real layer has a range of gaps, and boundaries and dirt, and can spread aside to make room. A co-reactant can also change it, as by hydrolysing a silane's remaining ligands. So these numbers don't say whether a real film grows. No barrier in a layer has been checked against a measurement. Forty cases on layers were searched again, from another seed and with twice the effort. In r²SCAN+rVV10, 76 bound states moved by 0.06 eV on average (5% of the binding), and three were lower by 0.2 to 0.9 eV. 126 reactions' tops moved by 0.15 eV (13% of their mean distance from the gas's level): 12 were lower by 0.2 to 1.3 eV, and 14 higher by 0.2 to 1.0. So the fastest rate at 250 °C moved over a hundredfold on 17 of 75 faces. Both searches share their potentials and their rules for sites, and can miss the same path. These are calculated steps on ideal slabs, and no forecast of whether or where a film grows, even where the methods agree. A rule that we built on such steps called 22 of 50 published cases of selective deposition rightly (44%), where always saying “no selectivity” gets 25."], "members": [{"member": "amorphous HfO₂ with 6.7 OH per nm²", "note": "O–H* + HfCl₄ → O–HfCl₃* + HCl. Somewhere on its path other bonds changed too, or an inhibitor was pushed up.", "r²SCAN+rVV10": -1.02, "rev-vdW-DF2": -0.64, "optB88-vdW": -0.92, "HSE06-D3(BJ)": -1.2, "ωB97M-V": -1.2}, {"member": "bare Cu(111)", "note": "[C₃H₂N₂]H* + HfCl₄ → [C₃H₂N₂]HfCl₃* + HCl, where the inhibitor's group is in square brackets.", "r²SCAN+rVV10": 1.82, "rev-vdW-DF2": 1.88, "optB88-vdW": 1.67}, {"member": "bare Ru(0001)", "note": "[C₃H₃N₂]* + HfCl₄ → Cl* + [C₃H₃N₂]HfCl₃*, where the inhibitor's group is in square brackets. Its top is a constrained structure, and no saddle.", "r²SCAN+rVV10": -0.2, "rev-vdW-DF2": -0.16, "optB88-vdW": -0.65}, {"member": "bare W(110)", "note": "[C₃H₂N₂]H* + HfCl₄ → [C₃H₂N₂]HfCl₃* + HCl, where the inhibitor's group is in square brackets.", "r²SCAN+rVV10": 0.84, "rev-vdW-DF2": 1.2, "optB88-vdW": 1.17}], "agreement": {"margin": 0.1, "all methods": {"on_each_member's_sign": {"agree": 4, "disagree": 0}, "on_each_pair's_order": {"agree": 6, "disagree": 0}}, "rev-vdW-DF2 against r²SCAN+rVV10": {"on_each_member's_sign": {"agree": 4, "disagree": 0}, "on_each_pair's_order": {"agree": 6, "disagree": 0}, "mean_difference": 0.21, "mean_absolute_difference_as_percent_of_the_mean_size": 21.6, "mean_absolute_difference_in_changes_between_members_as_percent_of_their_mean_size": 13.8}, "optB88-vdW against r²SCAN+rVV10": {"on_each_member's_sign": {"agree": 4, "disagree": 0}, "on_each_pair's_order": {"agree": 6, "disagree": 0}, "mean_difference": -0.0425, "mean_absolute_difference_as_percent_of_the_mean_size": 26.5, "mean_absolute_difference_in_changes_between_members_as_percent_of_their_mean_size": 27.1}}}, {"quantity": "the whole precursor's adsorption energy on the layer with one molecule missing, in eV", "methods_and_checks": ["Plane-wave PAW DFT on slabs in the DFT code. Learned potentials proposed the structures, r²SCAN+rVV10 converged them, and any other method is a single point on those. Energies have no zero-point terms. Each member has the fastest of its searched reactions, by transition-state theory at 250 °C and 10 Pa, so the sort can change along the series. A product can fall back until its by-product leaves, or until a further step uses it up, which is assumed to take a second. An H atom that splits off an arriving molecule on a metal is assumed not to return. The layer is one packing in a small periodic cell, on an ideal slab, and a missing molecule repeats in every cell. A real layer has a range of gaps, and boundaries and dirt, and can spread aside to make room. A co-reactant can also change it, as by hydrolysing a silane's remaining ligands. So these numbers don't say whether a real film grows. No barrier in a layer has been checked against a measurement. Forty cases on layers were searched again, from another seed and with twice the effort. In r²SCAN+rVV10, 76 bound states moved by 0.06 eV on average (5% of the binding), and three were lower by 0.2 to 0.9 eV. 126 reactions' tops moved by 0.15 eV (13% of their mean distance from the gas's level): 12 were lower by 0.2 to 1.3 eV, and 14 higher by 0.2 to 1.0. So the fastest rate at 250 °C moved over a hundredfold on 17 of 75 faces. Both searches share their potentials and their rules for sites, and can miss the same path. These are calculated steps on ideal slabs, and no forecast of whether or where a film grows, even where the methods agree. A rule that we built on such steps called 22 of 50 published cases of selective deposition rightly (44%), where always saying “no selectivity” gets 25."], "members": [{"member": "amorphous HfO₂ with 6.7 OH per nm²", "r²SCAN+rVV10": -2.58, "rev-vdW-DF2": -2.31, "optB88-vdW": -2.5, "HSE06-D3(BJ)": -2.65, "ωB97M-V": -2.7}, {"member": "bare Cu(111)", "r²SCAN+rVV10": -0.87, "rev-vdW-DF2": -0.71, "optB88-vdW": -0.93}, {"member": "bare Ru(0001)", "r²SCAN+rVV10": -2.71, "rev-vdW-DF2": -2.33, "optB88-vdW": -2.51}, {"member": "bare W(110)", "r²SCAN+rVV10": -1.46, "rev-vdW-DF2": -1.11, "optB88-vdW": -1.27}], "agreement": {"margin": 0.1, "all methods": {"on_each_member's_sign": {"agree": 4, "disagree": 0}, "on_each_pair's_order": {"agree": 5, "disagree": 0, "too_close_to_tell": 1}}, "rev-vdW-DF2 against r²SCAN+rVV10": {"on_each_member's_sign": {"agree": 4, "disagree": 0}, "on_each_pair's_order": {"agree": 5, "disagree": 0, "too_close_to_tell": 1}, "mean_difference": 0.29, "mean_absolute_difference_as_percent_of_the_mean_size": 15.2, "mean_absolute_difference_in_changes_between_members_as_percent_of_their_mean_size": 11.1}, "optB88-vdW against r²SCAN+rVV10": {"on_each_member's_sign": {"agree": 4, "disagree": 0}, "on_each_pair's_order": {"agree": 5, "disagree": 0, "too_close_to_tell": 1}, "mean_difference": 0.103, "mean_absolute_difference_as_percent_of_the_mean_size": 7.0, "mean_absolute_difference_in_changes_between_members_as_percent_of_their_mean_size": 13.4}}}, {"quantity": "the energy of the fastest reaction's top on the layer with one molecule missing, from the reactants, in eV", "methods_and_checks": ["Plane-wave PAW DFT on slabs in the DFT code. Learned potentials proposed the structures, r²SCAN+rVV10 converged them, and any other method is a single point on those. Energies have no zero-point terms. Each member has the fastest of its searched reactions, by transition-state theory at 250 °C and 10 Pa, so the sort can change along the series. A product can fall back until its by-product leaves, or until a further step uses it up, which is assumed to take a second. An H atom that splits off an arriving molecule on a metal is assumed not to return. The layer is one packing in a small periodic cell, on an ideal slab, and a missing molecule repeats in every cell. A real layer has a range of gaps, and boundaries and dirt, and can spread aside to make room. A co-reactant can also change it, as by hydrolysing a silane's remaining ligands. So these numbers don't say whether a real film grows. No barrier in a layer has been checked against a measurement. Forty cases on layers were searched again, from another seed and with twice the effort. In r²SCAN+rVV10, 76 bound states moved by 0.06 eV on average (5% of the binding), and three were lower by 0.2 to 0.9 eV. 126 reactions' tops moved by 0.15 eV (13% of their mean distance from the gas's level): 12 were lower by 0.2 to 1.3 eV, and 14 higher by 0.2 to 1.0. So the fastest rate at 250 °C moved over a hundredfold on 17 of 75 faces. Both searches share their potentials and their rules for sites, and can miss the same path. These are calculated steps on ideal slabs, and no forecast of whether or where a film grows, even where the methods agree. A rule that we built on such steps called 22 of 50 published cases of selective deposition rightly (44%), where always saying “no selectivity” gets 25."], "members": [{"member": "amorphous HfO₂ with 6.7 OH per nm²", "note": "O–H* + HfCl₄ → O–HfCl₃* + HCl. Its top is a constrained structure, and no saddle.", "r²SCAN+rVV10": -1.24, "rev-vdW-DF2": -0.99, "optB88-vdW": -1.29, "HSE06-D3(BJ)": -1.45, "ωB97M-V": -1.47}, {"member": "bare Cu(111)", "note": "[C₃H₂N₂]H* + HfCl₄ → [C₃H₂N₂]HfCl₃* + HCl, where the inhibitor's group is in square brackets.", "r²SCAN+rVV10": 0.79, "rev-vdW-DF2": 1.06, "optB88-vdW": 0.87}, {"member": "bare Ru(0001)", "note": "No further reaction was searched, since in the learned potential the precursor reacts freely with the face itself. The products of scission of its Hf–Cl bond didn't keep their bonds as DFT relaxed them."}, {"member": "bare W(110)", "note": "HfCl₄ → HfCl₃* + Cl*. Somewhere on its path inhibitors have moved across the face, with no barrier calculated for that.", "r²SCAN+rVV10": -1.3, "rev-vdW-DF2": -0.92, "optB88-vdW": -0.99}], "agreement": {"margin": 0.1, "all methods": {"on_each_member's_sign": {"agree": 3, "disagree": 0}, "on_each_pair's_order": {"agree": 2, "disagree": 0, "too_close_to_tell": 1}}, "rev-vdW-DF2 against r²SCAN+rVV10": {"on_each_member's_sign": {"agree": 3, "disagree": 0}, "on_each_pair's_order": {"agree": 2, "disagree": 0, "too_close_to_tell": 1}, "mean_difference": 0.3, "mean_absolute_difference_as_percent_of_the_mean_size": 27.0, "mean_absolute_difference_in_changes_between_members_as_percent_of_their_mean_size": 6.2}, "optB88-vdW against r²SCAN+rVV10": {"on_each_member's_sign": {"agree": 3, "disagree": 0}, "on_each_pair's_order": {"agree": 2, "disagree": 0, "too_close_to_tell": 1}, "mean_difference": 0.113, "mean_absolute_difference_as_percent_of_the_mean_size": 13.2, "mean_absolute_difference_in_changes_between_members_as_percent_of_their_mean_size": 17.2}}}]}